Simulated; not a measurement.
{"film": "amorphous Ga–Zn oxide (Ga:Zn = 5:1)", "defect": "one F in place of an O", "series": "F atoms in place of O in amorphous Ga–Zn oxide (Ga:Zn = 5:1), from site to site", "method": "Plane-wave PAW DFT in our DFT code, at the one k-point (¼, ¼, ¼) and at the film's own fixed lattice. r²SCAN found the structures, with the middle of a smooth cutoff at 330 eV in the searches and then at 540 eV. HSE06, DD-PBE0 and HISS are single points at those structures, at 510 eV. DD-PBE0 has 1/ε∞ = 0.309 of exact exchange, by the film's calculated ε∞, and HISS is a double range-separated hybrid. An even number of electrons was relaxed without spin, and then tested for a lower magnetic state in r²SCAN, but not in the hybrids. \"HSE06, relaxed\" is no single point, but has each structure converged again in HSE06. At each charge DFT relaxed starting structures about the site. Where a first round of those gave a form of the wanted sort, with an even number of electrons, a learned potential proposed more. The lowest form of that sort was taken, which needn't be the lowest in the cell. Where hops were searched, it then settled, step by step, into any lower minimum that it reaches with its charge kept, either over less than 0.2 eV or, if that minimum is no hop away, by a way no higher than its lowest hop. The film wasn't annealed about it. At +1 it's the ion F⁻ at the chosen O's site, or within 2.5 Å of it. At −1, r²SCAN searched for a form that traps two further electrons on metals, of which one lies within 4.2 Å of that site or of the ion. Where there is none, or the level (+1/−1) lies over the conduction edge, it's a shallow donor as far as this search shows, and any such trap is at most metastable. Its starts had the ion at or beside its site, so that form and level are for an ion that has had no time to diffuse away. Parting into a neutral vacancy and a distant ion is often lower, and is estimated apart, where both were calculated. That adds the vacancy's formation energy to that of the added ion that is its cell's lowest in r²SCAN, with no interaction or barrier. Charge 0 wasn't searched, since all three traps of one electron that we tested gave it to the band in a larger cell. A hop moves the defect by over 1.5 Å, or changes which anions are bonded to each other. It keeps its charge all the way, and in r²SCAN has a barrier back of at least 0.15 eV. Ways on which the charge leaves for a band weren't aimed at, and don't count. A move of under 2.5 Å counts only if the ion both loses a metal and gains one. Changing places with an O was hardly searched. A hop may only cross the void that it's in, and leaving that can take several times as much, so the lowest doesn't show how mobile it is. Its hops were aimed at places between the film's atoms. Most leave its own site vacant, though an O may move in. Those by way of a second vacancy, which may be far lower, weren't searched. A hop's barrier is r²SCAN's highest saddle over the start, with no zero-point energy or correction for images. Where it has several, those within 0.1 eV of that one were tested too, and some lower ones, as where its prefactor is large. Its rate adds the waiting time over any of them that lengthens the wait by a quarter or more in some method. An untested one may still be the slowest. A rate is along that one way, and counts no time in any minimum but the start. A hop's end may fall further. A single hop may be undone, so these aren't the activation energies of diffusion. Climbing-image nudged elastic bands (NEBs) ran towards the likeliest neighbouring minima. A saddle was sought at each hump, and any that converged was relaxed down both sides, until saddles, or NEBs with no hump, joined the two ends, or a few rounds had run. The lowest hops found are given, with each sort of end in turn. Rates are from harmonic transition-state theory with quantum modes and no thermal expansion, times Skodje and Truhlar's tunnelling factor for a parabolic barrier. A prefactor is one saddle's rate divided by exp(−barrier/kT), so it includes the zero-point energy, which the barrier leaves out. Every method's rate has r²SCAN's prefactor, in which any other mode within 15 cm⁻¹ of zero counts as 15. The modes are the whole cell's, at the lower cutoff. Structures and charges are r²SCAN's. A way that was still unjoined after a few rounds of NEBs was dropped, unless those put it under every joined hop, in which case more were run. In, Ga and Zn count as bonded to O, F or N within 2.65, 2.35 and 2.5 Å, and to Cl within 0.35 more. Two anions are bonded within 2.1 Å, or 2.3 with Cl. A metal's count of O leaves out an added O₂. Its bond to O is broken or made if it passes that length by 0.15 Å on both sides.", "film's_making": "The film is modelled by 8 cubic, periodic and stoichiometric cells of 174 atoms, with no surface and no hydrogen of their own. A learned potential cooled each from a melt, at 10 K/ps from 1,900 to 700 K, at no pressure. r²SCAN relaxed the cells to zero pressure, though a cube keeps a shear stress of about 1 GPa, and aged them: it put a vacancy (neutral, and +2) or a proton at each O, or a hydride beside each metal atom, relaxed, undid that and relaxed again, and kept any form that was over 0.04 eV lower with no O–O or metal–metal bond. A wider search can still find lower ones. A sputtered or ALD film isn't made so, and its structure may differ.", "known_errors": "At 14 sites of seven such defects in two compositions, r²SCAN's search was repeated with about twice the starts and paths. Two, of F and Cl in an O's place, found lower starts and hadn't ended. Of the others' 14 lowest barriers, eight stayed within 0.05 eV, and six fell, by 3 to 23%, so a lower hop is often missed. Converged again in cells four times as large, in r²SCAN at the lower cutoff, 13 barriers moved by 0.06 eV (root mean square; 4% of their mean), and one of them by about 20%. Another, which moves 26 atoms, didn't converge there. At the same structures, 94 r²SCAN barriers, none of them O₂'s, differed in VASP by 0.05 eV (root mean square; 4% of their mean), and the oxide ion's by 9%. Against the RPA at the same structures, 131 barriers of F, Cl, N₂ and the oxide ion differed by 8% in r²SCAN, 4% in HSE06, 5% in DD-PBE0 and 14% in HISS (root mean squares, over their mean of 1.3 eV). These defects' prefactors weren't tested, and nor was the harmonic approximation.", "lab_check": "We know of no measured barrier or rate that is surely this defect's, so these values are unchecked.", "cell": {"atoms": "Ga60 Zn12 O102", "side_Å": 12.86, "film's_density_g/cm³": 5.2}, "site": "cell 7, site 93 (Ga3), an O that was chosen at random, apart from its cell's others", "charges": [{"charge": "+1", "start": {"it_is": "a fluoride ion", "its_anions": [{"atom": "F", "its_metals_(and_how_many_O_each_has)": "Ga at 1.88 Å (3 O), Ga at 1.97 Å (4 O), Ga at 2.29 Å (4 O)", "Bader_charge_e": -0.81}]}, "search": "36 relaxations at neighbouring places, 27 NEBs and 29 saddles, some of which may be the same", "hops": [{"hop": "F moves to another place", "its_move_Å": 3.19, "its_metals": {"kept": "none", "lost": "Ga3", "gained": "Ga"}, "from_its_site_at_the_start_and_the_end_Å": [1.1, 2.2], "an_O_ends_within_1_Å_of_where_it_was": true, "saddles_on_the_way": 1, "film's_change": {"furthest_move": "F by 3.19 Å", "move_over_0.5_Å": "1 F, 7 O and 4 Ga", "bonds_broken": "1 Ga–O", "bonds_made": "4 Ga–O"}, "saddle": {"its_unstable_mode_moves_most": "F", "its_anions": [{"atom": "F", "its_metals_(and_how_many_O_each_has)": "Ga at 1.89 Å (3 O), Ga at 1.96 Å (4 O), Ga at 2.34 Å (4 O)", "Bader_charge_e": -0.8}], "atoms_within_3.5_Å_of_the_moving_F_xyz": "F 0.00 0.00 0.00; Ga 1.67 0.34 0.82; Ga -0.83 -0.24 -1.76; Ga -0.96 2.06 0.57; O 0.38 -1.72 -1.63; O -1.95 1.24 -0.68; O 0.97 1.94 1.22; Zn 0.31 -2.51 0.20; O 1.54 -1.26 1.62; O 3.11 0.46 -0.30; O -2.49 -0.89 -1.88; O -1.22 1.92 2.40; O -0.46 0.91 -3.16", "imaginary_wavenumber_cm⁻¹": 67}, "end": {"it_is": "a fluoride ion", "its_anions": [{"atom": "F", "its_metals_(and_how_many_O_each_has)": "Ga at 1.90 Å (4 O)", "Bader_charge_e": -0.8}]}, "end_over_the_start_eV": {"r²SCAN": -0.11, "HSE06": -0.07, "DD-PBE0": -0.02, "HISS": 0.05, "HSE06, relaxed": -0.06}, "barrier_eV": {"r²SCAN": 0.58, "HSE06": 0.58, "DD-PBE0": 0.61, "HISS": 0.65, "HSE06, relaxed": 0.58}, "barrier's_range_across_methods": {"eV": 0.07, "percent_of_their_mean": 12}, "zero-point_change_eV": -0.04, "rates": {"100 °C": {"prefactor_THz": 110.0, "log10_of_the_rate_per_second": {"r²SCAN": 6.2, "HSE06": 6.2, "DD-PBE0": 5.8, "HISS": 5.2, "HSE06, relaxed": 6.2}, "range_in_decades": 1.0}, "250 °C": {"prefactor_THz": 98.0, "log10_of_the_rate_per_second": {"r²SCAN": 8.4, "HSE06": 8.4, "DD-PBE0": 8.1, "HISS": 7.7, "HSE06, relaxed": 8.4}, "range_in_decades": 0.7}, "400 °C": {"prefactor_THz": 94.0, "log10_of_the_rate_per_second": {"r²SCAN": 9.7, "HSE06": 9.6, "DD-PBE0": 9.4, "HISS": 9.1, "HSE06, relaxed": 9.6}, "range_in_decades": 0.6}}}], "barriers_of_the_other_hops_that_were_found,_in_r²SCAN_at_the_lower_cutoff_eV": [0.77, 1.5, 2.61], "notes": ["While its hops were searched, it settled 0.35 eV under the first search's lowest form, in r²SCAN, and they start from there.", "r²SCAN's search also met a minimum 1.05 eV under the start, with the defect 3.1 Å away and 5 of the atoms moved by over 0.5 Å."]}], "note_on_the_runs": "A run of rough relaxations has up to four, with the time of all and the steps of the longest.", "run_times": ["rough r²SCAN relaxations of a search, in our DFT code, 10 runs (174 atoms): 412 to 1,421 s each on 4 vCPUs (AMD EPYC, AMD EPYC 9755, Intel Xeon).", "rough r²SCAN bands, with their saddles and descents, in our DFT code, 27 runs (174 atoms): 405 to 5,737 s each on 4 vCPUs (AMD EPYC, AMD EPYC 9755, Intel Xeon).", "r²SCAN saddle search and single point, in our DFT code (174 atoms): 387 s on 8 vCPUs (AMD EPYC 9755).", "single points in HSE06, DD-PBE0, HISS, with the search for lower states, in our DFT code, 2 runs (174 atoms): 47 to 57 s each on one H100.", "HSE06 saddle search and single point, in our DFT code (174 atoms): 29 s on one H100.", "r²SCAN relaxation and single point, in our DFT code (174 atoms): 323 s on 8 vCPUs (AMD EPYC 9755).", "HSE06 relaxation and single point, in our DFT code (174 atoms): 22 s on one H100.", "the whole cell's rough r²SCAN force constants, by finite differences, in our DFT code, 2 runs (174 atoms): 244 to 245 s each on one H100."]}